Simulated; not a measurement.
{"material": "P-4m2 AlInP₂(100) [zincblende (110)] on P6₃/mmc InSe(0001)", "family": "junctions of semiconductors and insulators", "design": {"substrate": "InSe", "film": "AlInP2", "fit": 1}, "method": "One abrupt interface between two stoichiometric slabs in vacuum, at 0 K, with the film strained to the substrate. Indices are on the axes of each space group's standard setting. Each crystal was relaxed beforehand in r²SCAN+rVV10 in VASP. The learned potential PET-MAD ranked its faces and endings, and with D3 chose the arrangement, and but for magnetic metals and some other magnets set the film's thinning and inner displacements and each slab's far face, which DFT holds as they are. r²SCAN+rVV10 in our DFT code (PAW, 480 eV, dipole correction) relaxed up to 6 Å on each side of the interface, and the same atoms of each slab alone, for up to three pairs of endings. The values are those of the pair with the highest work of separation less the cost of its two cuts, which is the potential's less what the bare slabs gain in DFT. Band edges are those of the unstrained bulk crystals in HSE06, plus any spin–orbit shift from r²SCAN in VASP, lined up by the atoms' potentials in each slab's middle, and followed to the interface along any field there.", "check_against_measurements": {"summary": "The valence offsets were compared with published measurements on 103 pairs, whatever face was measured, and the conduction offsets on 40, many of them derived from measured gaps. They were 0.91 and 0.93 eV off (root mean square). Half of the valence offsets were within 0.38 eV, but 19 missed by over 1 eV, and the worst by 3.9 eV. Sorted afterwards, those with a face that is said to be made neutral by a partly filled plane, or with a warning of a field, did no better than predicting no change, and those with a gap of over 6 eV were about 1.2 eV off. The work and the dipole are unchecked. About a fifth of the library was added after this comparison: most of its magnets, ordered alloys and semimetals, every crystal of over 24 atoms, and those with Pr, Nd or a noble gas.", "properties": {"valence offset": {"bar": "missed, with a mean error in a change of 0.92 eV, against a bar of 0.35 and 1.76 for predicting no change", "least_change_taken_as_resolved": "0.95 eV"}, "conduction offset": {"bar": "missed, with a mean error in a change of 0.70 eV, against a bar of 0.35 and 1.42 for predicting no change", "least_change_taken_as_resolved": "0.95 eV"}}}, "warnings": ["Under this face, AlInP₂'s ordered cell has planes with unlike shares of In and Al, where a random alloy's are alike. So its bare levels and the values belong to this ordering and ending, and needn't be the alloy's.", "AlInP₂ is a small ordered cell, which stands for a crystal whose mixed atoms are usually disordered. Its gap and band edges may differ from a random one's by a few tenths of an eV.", "Nothing tests how far the two crystals would react in time, or whether this interface could be grown. Other faces, endings or oxygen contents can give very different values."], "substrate": {"formula": "InSe", "space_group": "P6_3/mmc", "lattice_lengths_A": [4.026, 4.026, 16.911], "face": "(0001)", "cells_in_the_ending": 1, "outer_planes_before_relaxing": "Se, In at 1.3 Å", "on_the_relaxed_bare_face": "each element's outermost atom lies at a depth of 0.0 Å for Se and 1.3 Å for In", "hse06_gap_eV": 1.12, "r2scan_rvv10_gap_without_spin_orbit_coupling_eV": 0.81, "spin_orbit_coupling_included": true, "bare_ionisation_energy_eV": 5.69, "bare_electron_affinity_eV": 4.57}, "film": {"formula": "AlInP2", "space_group": "P-4m2", "lattice_lengths_A": [4.0, 4.0, 5.688], "face": "(100)", "cells_in_the_ending": 1, "outer_planes_before_relaxing": "InP, AlP at 2.0 Å", "on_the_relaxed_bare_face": "each element's outermost atom lies at a depth of 0.0 Å for P, 0.6 Å for In and 2.1 Å for Al", "note": "The lattice lengths are the unstrained crystal's, and the bare levels the strained film's.", "hse06_gap_eV": 2.19, "r2scan_rvv10_gap_without_spin_orbit_coupling_eV": 1.84, "spin_orbit_coupling_included": true, "bare_ionisation_energy_eV": 5.83, "bare_electron_affinity_eV": 3.64}, "fit": "6 cells of AlInP₂(100) on 10 of InSe(0001), with [011] along [1-100], in 140.3 Å² and 240 atoms; the film is strained by +2.6% and +0.2% in the plane and −0.7% along its normal", "values": {"valence_offset_eV": -0.07, "conduction_offset_eV": 1.0, "work_of_separation_J_per_m2": 0.21, "shortest_distance_across_A": 3.36, "interface_dipole_eV": 0.07, "alignment": "between types I and II, as the two valence edges are nearly level"}, "standard_errors": {}, "definitions": {"valence_offset_eV": "The film's valence edge less the substrate's.", "conduction_offset_eV": "The film's conduction edge less the substrate's.", "work_of_separation_J_per_m2": "The energy to part the interface into two relaxed slabs, with the film still strained.", "shortest_distance_across_A": "The shortest distance between an atom of the substrate and one of the film.", "interface_dipole_eV": "How far joining raises the film's levels against the substrate's, from where a common vacuum level puts them."}, "search": ["the learned potential PET-MAD, with D3's dispersion, relaxed 32 placings of 2 pairs of endings, and has a work of separation of 0.21 J/m² for this one", "InSe ends, before relaxing and in one cell of its face, in Se, In at 1.3 Å", "AlInP₂ ends, before relaxing and in one cell of its face, in InP, AlP at 2.0 Å", "AlInP₂'s indices are on its ordered cell's axes, and its (100) is the (110) face of its parent zincblende"], "other_endings": ["in the same DFT with AlInP₂ ending in AlP, InP at 2.0 Å, which ranks 0.03 J/m² behind: valence offset −0.28 eV, conduction offset +0.78 eV, dipole +0.02 eV and work of separation 0.19 J/m², with a bare ionisation energy of 5.99 eV for AlInP₂ and P–Se nearest across (its joined cell's furthest atom, of Al, moved 0.58 Å)"], "bonding": "shortest distance across 3.36 Å (P–Se, the film's atom first); contacts within 1.17 times their covalent radii and 0.7 Å of both atoms' shortest: none", "structure": {"cell_A": [[0.0, 6.973, 0.0], [-20.128, 0.0, 0.0], [0.0, 0.0, 57.6]], "symbols": "Se In In Se Se In In Se Se In In Se Se In In Se Se In In Se Se In In Se Se In In Se Se In In Se Se In In Se Se In In Se Se In In Se Se In In Se Se In In Se Se In In Se Se In In Se Se In In Se Se In In Se Se In In Se Se In In Se Se In In Se Se In In Se Se In In Se Se In In Se Se In In Se Se In In Se Se In In Se Se In In Se Se In In Se Se In In Se Se In In Se Al P In P Al P In P Al P In P Al P In P Al P In P Al P In P Al P In P Al P In P Al P In P Al P In P Al P In P Al P In P Al P In P Al P In P Al P In P Al P In P Al P In P Al P In P Al P In P Al P In P Al P In P Al P In P Al P In P Al P In P Al P In P Al P In P Al P In P Al P In P Al P In P Al P In P", "substrate_atoms": 120, "positions_from_the_learned_potential_A": [[-16.1, 2.33, 7.03], [-14.08, 1.17, 8.3], [-14.09, 1.16, 11.09], [-16.1, 2.32, 12.36], [-14.09, 1.16, 15.49], [-16.1, 2.32, 16.76], [-16.1, 2.32, 19.55], [-14.09, 1.16, 20.82], [-16.1, 2.32, 23.95], [-14.09, 1.17, 25.21], [-14.1, 1.21, 28.0], [-16.14, 2.4, 29.24], [-18.11, 5.82, 7.03], [-16.1, 4.66, 8.3], [-16.1, 4.65, 11.09], [-18.12, 5.81, 12.36], [-16.1, 4.65, 15.49], [-18.12, 5.81, 16.76], [-18.12, 5.81, 19.55], [-16.1, 4.65, 20.82], [-18.12, 5.81, 23.95], [-16.11, 4.65, 25.19], [-16.15, 4.71, 27.97], [-18.14, 5.82, 29.33], [-12.07, 2.33, 7.03], [-10.06, 1.17, 8.3], [-10.06, 1.16, 11.09], [-12.08, 2.32, 12.36], [-10.06, 1.16, 15.49], [-12.08, 2.32, 16.76], [-12.08, 2.32, 19.55], [-10.06, 1.16, 20.82], [-12.08, 2.32, 23.95], [-10.07, 1.16, 25.23], [-10.1, 1.17, 28.05], [-12.11, 2.32, 29.37], [-14.08, 5.82, 7.03], [-12.07, 4.66, 8.3], [-12.08, 4.65, 11.09], [-14.09, 5.81, 12.36], [-12.08, 4.65, 15.49], [-14.09, 5.81, 16.76], [-14.09, 5.81, 19.55], [-12.08, 4.65, 20.82], [-14.09, 5.81, 23.95], [-12.07, 4.65, 25.24], [-12.11, 4.66, 28.07], [-14.15, 5.86, 29.25], [-8.04, 2.33, 7.03], [-6.03, 1.17, 8.3], [-6.04, 1.16, 11.09], [-8.05, 2.32, 12.36], [-6.04, 1.16, 15.49], [-8.05, 2.32, 16.76], [-8.05, 2.32, 19.55], [-6.04, 1.16, 20.82], [-8.05, 2.32, 23.95], [-6.03, 1.16, 25.22], [-6.0, 1.1, 28.04], [-8.02, 2.29, 29.26], [-10.06, 5.82, 7.03], [-8.05, 4.66, 8.3], [-8.05, 4.65, 11.09], [-10.06, 5.81, 12.36], [-8.05, 4.65, 15.49], [-10.06, 5.81, 16.76], [-10.06, 5.81, 19.55], [-8.05, 4.65, 20.82], [-10.06, 5.81, 23.95], [-8.05, 4.65, 25.21], [-8.04, 4.63, 28.02], [-10.05, 5.81, 29.34], [-4.02, 2.33, 7.03], [-2.01, 1.17, 8.3], [-2.01, 1.16, 11.09], [-4.03, 2.32, 12.36], [-2.01, 1.16, 15.49], [-4.03, 2.32, 16.76], [-4.03, 2.32, 19.55], [-2.01, 1.16, 20.82], [-4.03, 2.32, 23.95], [-2.02, 1.17, 25.18], [-2.01, 1.15, 27.93], [-3.98, 2.27, 29.33], [-6.03, 5.82, 7.03], [-4.02, 4.66, 8.3], [-4.03, 4.65, 11.09], [-6.04, 5.81, 12.36], [-4.03, 4.65, 15.49], [-6.04, 5.81, 16.76], [-6.04, 5.81, 19.55], [-4.03, 4.65, 20.82], [-6.04, 5.81, 23.95], [-4.03, 4.64, 25.22], [-4.02, 4.59, 28.02], [-6.02, 5.74, 29.33], [-20.12, 2.33, 7.03], [-18.11, 1.17, 8.3], [-18.12, 1.16, 11.09], [0.0, 2.32, 12.36], [-18.12, 1.16, 15.49], [0.0, 2.32, 16.76], [0.0, 2.32, 19.55], [-18.12, 1.16, 20.82], [0.0, 2.32, 23.95], [-18.11, 1.16, 25.21], [-18.13, 1.15, 28.01], [-0.03, 2.3, 29.22], [-2.01, 5.82, 7.03], [-20.12, 4.66, 8.3], [0.0, 4.65, 11.09], [-2.01, 5.81, 12.36], [0.0, 4.65, 15.49], [-2.01, 5.81, 16.76], [-2.01, 5.81, 19.55], [0.0, 4.65, 20.82], [-2.01, 5.81, 23.95], [-20.12, 4.65, 25.19], [-20.08, 4.63, 27.96], [-1.97, 5.8, 29.17], [-0.24, 1.98, 49.92], [-19.27, 6.97, 50.57], [-0.03, 5.79, 48.48], [-19.36, 3.38, 48.33], [-0.04, 2.27, 46.36], [-19.23, 0.06, 46.41], [-0.04, 5.78, 44.4], [-19.37, 3.36, 44.4], [-0.02, 2.29, 42.41], [-19.21, 0.07, 42.41], [-0.04, 5.78, 40.43], [-19.37, 3.36, 40.43], [-0.02, 2.29, 38.44], [-19.21, 0.07, 38.44], [-0.04, 5.77, 36.47], [-19.38, 3.34, 36.46], [-0.02, 2.28, 34.44], [-19.21, 0.07, 34.45], [-0.29, 5.48, 32.9], [-19.45, 3.25, 32.4], [-3.59, 4.31, 49.92], [-2.5, 2.32, 50.57], [-3.38, 1.14, 48.48], [-2.58, 5.7, 48.33], [-3.39, 4.6, 46.36], [-2.46, 2.38, 46.41], [-3.39, 1.13, 44.4], [-2.6, 5.68, 44.4], [-3.38, 4.61, 42.41], [-2.44, 2.4, 42.41], [-3.39, 1.13, 40.43], [-2.6, 5.68, 40.43], [-3.38, 4.61, 38.44], [-2.44, 2.4, 38.44], [-3.4, 1.13, 36.47], [-2.61, 5.67, 36.47], [-3.39, 4.61, 34.46], [-2.45, 2.4, 34.44], [-3.64, 0.85, 32.85], [-2.73, 5.54, 32.42], [-10.3, 1.98, 49.92], [-9.21, 6.97, 50.57], [-10.09, 5.79, 48.48], [-9.29, 3.38, 48.33], [-10.1, 2.27, 46.36], [-9.17, 0.06, 46.41], [-10.1, 5.78, 44.4], [-9.31, 3.36, 44.4], [-10.09, 2.29, 42.41], [-9.15, 0.07, 42.41], [-10.1, 5.78, 40.43], [-9.31, 3.36, 40.43], [-10.09, 2.29, 38.44], [-9.15, 0.07, 38.44], [-10.1, 5.78, 36.46], [-9.32, 3.34, 36.45], [-10.09, 2.28, 34.42], [-9.16, 0.07, 34.43], [-10.3, 5.49, 32.81], [-9.42, 3.22, 32.36], [-6.95, 6.63, 49.92], [-5.85, 4.64, 50.57], [-6.73, 3.46, 48.48], [-5.94, 1.05, 48.33], [-6.74, 6.92, 46.36], [-5.81, 4.71, 46.41], [-6.75, 3.45, 44.4], [-5.96, 1.04, 44.4], [-6.73, 6.93, 42.41], [-5.8, 4.72, 42.41], [-6.75, 3.45, 40.43], [-5.96, 1.04, 40.43], [-6.73, 6.93, 38.44], [-5.8, 4.72, 38.44], [-6.76, 3.45, 36.48], [-5.97, 1.02, 36.45], [-6.74, 6.93, 34.42], [-5.81, 4.72, 34.45], [-6.99, 3.15, 32.88], [-6.07, 0.91, 32.36], [-13.66, 4.31, 49.92], [-12.56, 2.32, 50.57], [-13.44, 1.14, 48.48], [-12.65, 5.7, 48.33], [-13.45, 4.6, 46.36], [-12.52, 2.38, 46.41], [-13.46, 1.13, 44.4], [-12.66, 5.68, 44.4], [-13.44, 4.61, 42.41], [-12.5, 2.4, 42.41], [-13.46, 1.13, 40.43], [-12.66, 5.68, 40.43], [-13.44, 4.61, 38.44], [-12.5, 2.4, 38.44], [-13.46, 1.12, 36.47], [-12.67, 5.66, 36.46], [-13.42, 4.59, 34.43], [-12.51, 2.38, 34.44], [-13.67, 0.81, 32.85], [-12.74, 5.52, 32.38], [-17.01, 6.63, 49.92], [-15.92, 4.64, 50.57], [-16.8, 3.46, 48.48], [-16.0, 1.05, 48.33], [-16.81, 6.92, 46.36], [-15.88, 4.71, 46.41], [-16.81, 3.45, 44.4], [-16.02, 1.04, 44.4], [-16.8, 6.93, 42.41], [-15.86, 4.72, 42.41], [-16.81, 3.45, 40.43], [-16.02, 1.04, 40.43], [-16.8, 6.93, 38.44], [-15.86, 4.72, 38.44], [-16.81, 3.44, 36.47], [-16.03, 1.01, 36.45], [-16.78, 6.9, 34.43], [-15.84, 4.69, 34.44], [-17.02, 3.12, 32.87], [-16.11, 0.86, 32.37]], "relaxed_positions_A": [[-16.1, 2.33, 7.03], [-14.08, 1.17, 8.3], [-14.09, 1.16, 11.09], [-16.1, 2.32, 12.36], [-14.09, 1.16, 15.49], [-16.1, 2.32, 16.76], [-16.1, 2.32, 19.55], [-14.09, 1.16, 20.82], [-16.1, 2.32, 23.95], [-14.09, 1.17, 25.21], [-14.1, 1.21, 27.99], [-16.13, 2.39, 29.22], [-18.11, 5.82, 7.03], [-16.1, 4.66, 8.3], [-16.1, 4.65, 11.09], [-18.12, 5.81, 12.36], [-16.1, 4.65, 15.49], [-18.12, 5.81, 16.76], [-18.12, 5.81, 19.55], [-16.1, 4.65, 20.82], [-18.12, 5.81, 23.95], [-16.11, 4.65, 25.19], [-16.14, 4.7, 27.95], [-18.14, 5.82, 29.3], [-12.07, 2.33, 7.03], [-10.06, 1.17, 8.3], [-10.06, 1.16, 11.09], [-12.08, 2.32, 12.36], [-10.06, 1.16, 15.49], [-12.08, 2.32, 16.76], [-12.08, 2.32, 19.55], [-10.06, 1.16, 20.82], [-12.08, 2.32, 23.95], [-10.07, 1.16, 25.22], [-10.09, 1.17, 28.03], [-12.1, 2.32, 29.34], [-14.08, 5.82, 7.03], [-12.07, 4.66, 8.3], [-12.08, 4.65, 11.09], [-14.09, 5.81, 12.36], [-12.08, 4.65, 15.49], [-14.09, 5.81, 16.76], [-14.09, 5.81, 19.55], [-12.08, 4.65, 20.82], [-14.09, 5.81, 23.95], [-12.07, 4.65, 25.24], [-12.1, 4.66, 28.06], [-14.15, 5.85, 29.24], [-8.04, 2.33, 7.03], [-6.03, 1.17, 8.3], [-6.04, 1.16, 11.09], [-8.05, 2.32, 12.36], [-6.04, 1.16, 15.49], [-8.05, 2.32, 16.76], [-8.05, 2.32, 19.55], [-6.04, 1.16, 20.82], [-8.05, 2.32, 23.95], [-6.03, 1.16, 25.22], [-6.01, 1.11, 28.03], [-8.02, 2.3, 29.24], [-10.06, 5.82, 7.03], [-8.05, 4.66, 8.3], [-8.05, 4.65, 11.09], [-10.06, 5.81, 12.36], [-8.05, 4.65, 15.49], [-10.06, 5.81, 16.76], [-10.06, 5.81, 19.55], [-8.05, 4.65, 20.82], [-10.06, 5.81, 23.95], [-8.05, 4.65, 25.21], [-8.04, 4.64, 28.01], [-10.05, 5.81, 29.31], [-4.02, 2.33, 7.03], [-2.01, 1.17, 8.3], [-2.01, 1.16, 11.09], [-4.03, 2.32, 12.36], [-2.01, 1.16, 15.49], [-4.03, 2.32, 16.76], [-4.03, 2.32, 19.55], [-2.01, 1.16, 20.82], [-4.03, 2.32, 23.95], [-2.02, 1.17, 25.18], [-2.01, 1.16, 27.93], [-3.99, 2.28, 29.3], [-6.03, 5.82, 7.03], [-4.02, 4.66, 8.3], [-4.03, 4.65, 11.09], [-6.04, 5.81, 12.36], [-4.03, 4.65, 15.49], [-6.04, 5.81, 16.76], [-6.04, 5.81, 19.55], [-4.03, 4.65, 20.82], [-6.04, 5.81, 23.95], [-4.03, 4.64, 25.22], [-4.03, 4.6, 28.01], [-6.02, 5.75, 29.31], [-20.12, 2.33, 7.03], [-18.11, 1.17, 8.3], [-18.12, 1.16, 11.09], [0.0, 2.32, 12.36], [-18.12, 1.16, 15.49], [0.0, 2.32, 16.76], [0.0, 2.32, 19.55], [-18.12, 1.16, 20.82], [0.0, 2.32, 23.95], [-18.11, 1.16, 25.21], [-18.13, 1.15, 28.0], [-0.03, 2.3, 29.21], [-2.01, 5.82, 7.03], [-20.12, 4.66, 8.3], [0.0, 4.65, 11.09], [-2.01, 5.81, 12.36], [0.0, 4.65, 15.49], [-2.01, 5.81, 16.76], [-2.01, 5.81, 19.55], [0.0, 4.65, 20.82], [-2.01, 5.81, 23.95], [-20.12, 4.65, 25.19], [-20.09, 4.63, 27.96], [-1.98, 5.81, 29.16], [-0.25, 1.97, 49.94], [-19.28, 6.95, 50.59], [-0.03, 5.77, 48.5], [-19.36, 3.36, 48.35], [-0.04, 2.26, 46.38], [-19.24, 0.05, 46.43], [-0.04, 5.77, 44.42], [-19.38, 3.35, 44.42], [-0.03, 2.27, 42.43], [-19.22, 0.06, 42.43], [-0.04, 5.77, 40.45], [-19.38, 3.35, 40.44], [-0.03, 2.27, 38.46], [-19.22, 0.06, 38.46], [-0.04, 5.77, 36.48], [-19.38, 3.34, 36.47], [-0.02, 2.29, 34.45], [-19.21, 0.08, 34.46], [-0.28, 5.49, 32.91], [-19.45, 3.25, 32.42], [-3.6, 4.3, 49.94], [-2.5, 2.31, 50.59], [-3.39, 1.13, 48.5], [-2.59, 5.69, 48.35], [-3.4, 4.59, 46.38], [-2.47, 2.37, 46.43], [-3.4, 1.12, 44.42], [-2.61, 5.67, 44.42], [-3.39, 4.6, 42.43], [-2.45, 2.39, 42.43], [-3.4, 1.12, 40.45], [-2.61, 5.67, 40.44], [-3.39, 4.6, 38.46], [-2.45, 2.39, 38.46], [-3.4, 1.12, 36.48], [-2.61, 5.66, 36.48], [-3.39, 4.61, 34.48], [-2.45, 2.4, 34.46], [-3.63, 0.84, 32.88], [-2.72, 5.54, 32.43], [-10.31, 1.97, 49.94], [-9.21, 6.95, 50.59], [-10.1, 5.77, 48.5], [-9.3, 3.36, 48.35], [-10.11, 2.26, 46.38], [-9.17, 0.05, 46.43], [-10.11, 5.77, 44.42], [-9.32, 3.35, 44.42], [-10.09, 2.27, 42.43], [-9.16, 0.06, 42.43], [-10.11, 5.77, 40.45], [-9.32, 3.35, 40.44], [-10.09, 2.27, 38.46], [-9.16, 0.06, 38.46], [-10.1, 5.77, 36.47], [-9.33, 3.33, 36.47], [-10.09, 2.29, 34.43], [-9.16, 0.08, 34.45], [-10.3, 5.49, 32.84], [-9.42, 3.22, 32.37], [-6.96, 6.62, 49.94], [-5.86, 4.63, 50.59], [-6.74, 3.45, 48.5], [-5.95, 1.04, 48.35], [-6.75, 6.91, 46.38], [-5.82, 4.69, 46.43], [-6.75, 3.44, 44.42], [-5.96, 1.03, 44.42], [-6.74, 6.92, 42.43], [-5.8, 4.71, 42.43], [-6.75, 3.44, 40.45], [-5.96, 1.03, 40.44], [-6.74, 6.92, 38.46], [-5.8, 4.71, 38.46], [-6.76, 3.44, 36.48], [-5.97, 1.01, 36.46], [-6.74, 6.94, 34.43], [-5.81, 4.73, 34.46], [-6.98, 3.16, 32.89], [-6.07, 0.91, 32.37], [-13.66, 4.3, 49.94], [-12.57, 2.31, 50.59], [-13.45, 1.13, 48.5], [-12.65, 5.69, 48.35], [-13.46, 4.59, 46.38], [-12.53, 2.37, 46.43], [-13.46, 1.12, 44.42], [-12.67, 5.67, 44.42], [-13.45, 4.6, 42.43], [-12.51, 2.39, 42.43], [-13.46, 1.12, 40.45], [-12.67, 5.67, 40.44], [-13.45, 4.6, 38.46], [-12.51, 2.39, 38.46], [-13.46, 1.11, 36.48], [-12.67, 5.66, 36.47], [-13.42, 4.6, 34.44], [-12.51, 2.38, 34.45], [-13.67, 0.81, 32.88], [-12.74, 5.53, 32.39], [-17.02, 6.62, 49.94], [-15.92, 4.63, 50.59], [-16.81, 3.45, 48.5], [-16.01, 1.04, 48.35], [-16.82, 6.91, 46.38], [-15.88, 4.69, 46.43], [-16.82, 3.44, 44.42], [-16.03, 1.03, 44.42], [-16.8, 6.92, 42.43], [-15.87, 4.71, 42.43], [-16.82, 3.44, 40.45], [-16.03, 1.03, 40.44], [-16.8, 6.92, 38.46], [-15.87, 4.71, 38.46], [-16.81, 3.43, 36.48], [-16.03, 1.0, 36.47], [-16.78, 6.91, 34.45], [-15.85, 4.7, 34.46], [-17.01, 3.12, 32.89], [-16.11, 0.85, 32.39]], "largest_force_eV_per_A": 0.017}, "run_times": ["structure search with the learned potential PET-MAD and D3 (240 atoms): 466 s on 16 vCPUs (AMD EPYC).", "r²SCAN+rVV10 potentials and edges of a bulk crystal in our DFT code, 2 runs (4 to 8 atoms): 5 to 8 s each on 16 vCPUs (AMD EPYC, Intel Xeon).", "HSE06 band edges of a bulk crystal in our DFT code, 2 runs (4 to 8 atoms): 7 to 14 s each on 16 vCPUs (AMD EPYC, Intel Xeon).", "r²SCAN+rVV10 relaxation of a slab in our DFT code, 5 runs (120 to 240 atoms): 44 to 793 s each on 16 vCPUs (AMD EPYC).", "r²SCAN+rVV10 single point of a slab in our DFT code, 2 runs (240 atoms): 220 to 307 s each on 60 vCPUs (AMD EPYC, Intel Xeon).", "r²SCAN+rVV10 single point of a slab in our DFT code, 3 runs (120 atoms): 114 to 264 s each on 16 vCPUs (AMD EPYC)."]}